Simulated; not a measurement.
{"formula": "Fr2PuO5", "space_group": "P4/mmm", "property": "orbital make-up of the electronic states", "method": {"name": "r²SCAN+U (U = 1 eV on Pu), with Löwdin's projections of the states", "program": "dft", "known_error": "We haven't tested it with a U on an f shell, and without a U another choice of orbitals often changes a share by 10 to 60% of itself, and typically moves a centre by 0.1 eV, or by 0.3 for an early metal's d and 0.7 for a metal's p."}, "notes": ["The DFT code projects the states on free atoms' orbitals, made orthogonal by Löwdin's method, and our own script averages over energy, so counts and shares are approximate.", "A shell's centre is the mean energy of the middle 80% of its filled states, over all its element's atoms, and its marks are the means around their 10% and 90% points. Its count includes its share of the bonds, so a formally empty shell has one too.", "What a shell has below the lowest energy that is counted, as in the 2s bands of N, O and F, is left out, so its count can be short.", "Energies are from the Fermi level, and states are counted down to −12 eV. A shell may have gaps between its marks, so its centre is a mean and needn't be a level. Weight in a distant band can pull a mark far out, and the centre too.", "The U lowers the filled states of the shell that it acts on and raises the empty ones, so these figures depend on its size.", "In reality the 5f states of Pu are much changed by spin–orbit coupling and by correlation, which are left out, so their figures are only a rough guide.", "Densities of states are of both spins, and are converged to about 5%, except beside narrow peaks and in dips. Those at the Fermi level are averaged over about 0.1 eV, so beside a steep edge they take in its tail.", "The empty d shell of Fr isn't projected on, though those of Ca, Sr and Ba are. So the other atoms' figures take in part of that weight, and can read up to about a fifth higher than they would beside one of those three.", "The rest of the states lies in shells that aren't named, such as most elements' outer s, or in no orbital, as between the atoms. Most metals' empty p shells aren't projected on, so their neighbours' counts and shares take in part of that weight.", "The d shell of Pu is wide enough to take in part of the neighbours' states, so its weight in the filled states and at the Fermi level can be too high.", "The remaining notes are on the crystal's structure and ground state.", "Nearly all the compounds of Fr from which the hull is built are copies of like elements' compounds, so a missing competing phase is likelier than usual.", "r²SCAN+U can choose the wrong magnetic order, or give one to a crystal that really has none."], "caution": "The crystal's structure or ground state is in some doubt; see the notes after the results.", "structure": {"cell": {"a": 6.79, "c": 4.389}, "sites": [["Fr", "2e", 0, 0.5, 0.5], ["Pu", "1a", 0, 0, 0], ["O", "1b", 0, 0, 0.5], ["O", "4j", 0.194, 0.194, 0]], "relaxed_in": "r²SCAN+U (U = 1 eV on Pu)", "starting_structure": "a guess, made by putting other elements into another crystal's structure, with its cell estimated from like compounds, by learned potentials and a fit to DFT's volumes"}, "values": {"filled_shells": {"Pu 6d": {"electrons_per_atom": 1.7, "centre_eV": -3.79, "lower_mark_eV": -6.2, "upper_mark_eV": -2.7}, "Pu 5f": {"electrons_per_atom": 4.9, "centre_eV": -2.11, "lower_mark_eV": -3.4, "upper_mark_eV": -0.9}, "O 2p": {"electrons_per_atom": 4.5, "centre_eV": -2.36, "lower_mark_eV": -4.0, "upper_mark_eV": -0.7}}, "states_at_the_fermi_level_per_eV_per_atom": 0.48, "mean_states_per_eV_per_atom_in_ranges_from_the_fermi_level": {"−1.5 to 0 eV": 0.78, "−0.3 to 0 eV": 0.38, "0 to 0.3 eV": 0.41, "0 to 1.5 eV": 0.082}, "shares_at_the_fermi_level_percent": {"O 2p": 79, "Pu 5f": 11, "the rest": 10}, "states_at_the_fermi_level_per_eV_per_atom_of_its_element": {"Pu 6d": 0.017, "Pu 5f": 0.43, "O 2p": 0.6}}, "ground_state": {"method": "r²SCAN+U", "program": "dft", "energy_above_hull_meV_per_atom": 89, "magnetic_order": "antiferromagnetic", "kind_of_order_is_decided_in_this_method": false}, "notes_on_the_results": {"notes": ["Within 1.5 eV of the Fermi level the density of states, per eV and atom and averaged over about 0.1 eV, is highest (1.54) at −0.75 eV. It stays above half of that from −1.23 to −0.58 eV. Within 1.5 eV of the Fermi level it is lowest (0.000) at +1.10 eV.", "The remaining notes are on the crystal's structure and ground state.", "The ground state's moments on plutonium are the spins alone, without the orbital moments that spin–orbit coupling brings. The real moments on plutonium, and their order, may be quite different, or they may vanish.", "The magnetic order is undecided, since the lowest states are too close to rank with confidence.", "The electrons with a U may settle in several states, and this is the lowest that a search found in this cell.", "The crystal comes out as a metal with its U, which suits insulators: a U favours moments, and an order of charges or orbitals that would open a gap can be missed.", "Spin–orbit coupling takes the ground state's density of states at the Fermi level from 0.48 to 0.31 per eV per atom."]}, "run_times": {"this_property": ["r²SCAN+U single point with density of states (16 atoms, 144 k-points, 750-point k-mesh for the density of states, spin-polarised): 2.4 min on 16 vCPUs (Intel Xeon)."]}}